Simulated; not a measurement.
{"title": "Diffusion of S through Ti, as an interstitial", "series": ["Light impurities in Ti, between the sites", "S in elemental metals, between the sites"], "method": "Plane-wave PAW DFT in VASP 6.6.1, in a neutral periodic cell of the ideal crystal, of fixed size, with no spin–orbit coupling. The supercells have no spin, though PBEsol tested the guest's main structures for a moment. The learned potentials PET-OMat-S 1.0 and PET-MAD-S 1.6 proposed structures and shaped the optimiser's steps, and give none of the values. r²SCAN relaxed them with quicker settings: a coarse 2×2×2 k-mesh, a smearing of 0.2 eV, a cutoff of 400 eV, and softer PAW datasets, some with fewer semicore shells. Those also gave the guest's force constants, by central differences with the host held still. Its final energies are single points at 500 eV, with the recommended or harder datasets, on a 5×5×4 mesh in the coarse mesh's density (Harris's energy), extrapolated from a smearing of 0.1 eV to none. For those each structure was given any symmetry that it had within 0.1 Å, and stretched to those datasets' lattice, which was relaxed at 800 eV. r²SCAN+rVV10, PBEsol and RPBE gave single points at those structures on the coarse mesh, stretched to each one's own lattice (for r²SCAN+rVV10 only to first order, by the pressure), and take r²SCAN's correction for the mesh and its force constants. Each relaxed its own gases and elements.", "search": "Between them the potentials found 4 forms and tried 45 paths. r²SCAN's runs on those that could matter numbered 8 for single points, 1 for relaxations and 2 for searches for saddles. Each new saddle that converged was followed down to its ends. Twenty random cases were searched again, harder and from another seed but with the same potentials. They gave no path that was over 0.02 eV (1%) lower. The guest may push out a host atom that stays near, but the crystal has no other defect. In a real film, grain boundaries are often much faster than the lattice.", "definitions": "A migration barrier is the highest saddle of the lowest path found on which the guest can travel without end in those directions, over its lowest form. Directions are on the conventional cell's three axes. The diffusivity is a lone interstitial's, from harmonic transition-state theory for each hop found, summed over the crystal's network of them. It counts only the guest's own vibrations, and leaves out the host's, tunnelling, recrossing, expansion, melting and changes of phase. The theory fails where a barrier is under a few kT, and an error of 0.1 eV is 0.75 decades at 400 °C. The activation energy and D₀ are those of the tangent to ln D against 1/kT. The permeability is the interstitials' steady flux times a film's thickness, with 1 bar of each named gas on one side and no guest on the other. It assumes a dilute solution, surfaces in equilibrium with the gases, and that no compound of the guest forms, so under a reactive gas it's only a coefficient, to be scaled down to the guest's real activity. A relaxation volume is the defect's swelling of the crystal at a fixed shape: the rise in the cell's pressure times its volume, over the bulk modulus for an even scaling of the perfect crystal. A free crystal's can differ much where the crystal is anisotropic or its atoms shift under pressure, and a small one even in sign. The strain energy is roughly what the even swelling would release, and hasn't been taken off.", "known_errors": "We found no sound measurement for this sort of guest and host, so these values are unchecked. In tests, a still finer mesh moved barriers by up to 0.04 eV (3%) in eight cases, harder datasets at 600 eV by up to 0.01 eV (1%) in six, and a self-consistent density by as much in five. The fine mesh's own correction can be 0.2 eV (about 10%), so the path that the coarse one chose may not be quite the lowest. The cell's size wasn't tested. Relaxation volumes come from the coarse mesh, and were up to 12% off for five interstitials, and probably about 20% for copper's vacancy, though one doubtful test gave 50%. A hop that seemed to lie well under the highest had only one single point, which can miss its top.", "host": {"name": "Ti", "structure": "hexagonal close-packed", "space_group": "P6_3/mmc (194)", "r²SCAN lattice constants, Å": [2.939, 2.939, 4.644], "r²SCAN bulk modulus, under a uniform stretch with no relaxation, GPa": 117, "supercell": "96 sites, about 12 Å or more from their images"}, "traps": "In r²SCAN, a vacancy binds this guest by 1.46 eV. Such traps lower the effective diffusivity, but not the steady permeation by interstitials.", "values": {"migration barrier within the (0 0 1) plane, eV": {"static": {"r²SCAN": 1.18, "r²SCAN+rVV10": 1.17, "PBEsol": 0.98, "RPBE": 1.13}, "with zero-point energies": {"r²SCAN": 1.15, "r²SCAN+rVV10": 1.15, "PBEsol": 0.95, "RPBE": 1.1}}, "migration barrier in all three dimensions, eV": {"static": {"r²SCAN": 1.54, "r²SCAN+rVV10": 1.54, "PBEsol": 1.4, "RPBE": 1.49}, "with zero-point energies": {"r²SCAN": 1.52, "r²SCAN+rVV10": 1.52, "PBEsol": 1.37, "RPBE": 1.47}}, "agreement": "r²SCAN, r²SCAN+rVV10, PBEsol and RPBE put the lowest static barrier from 0.98 to 1.18 eV, a spread of 17% of r²SCAN's value.", "diffusivity in the fastest direction": {"direction, in r²SCAN at 400 °C": "within the (0 0 1) plane", "log₁₀ D, with D in m²/s": {"100 °C": {"r²SCAN": -21.7, "r²SCAN+rVV10": -21.6, "PBEsol": -19.0, "RPBE": -21.0}, "400 °C": {"r²SCAN": -14.6, "r²SCAN+rVV10": -14.6, "PBEsol": -13.1, "RPBE": -14.2}, "800 °C": {"r²SCAN": -11.3, "r²SCAN+rVV10": -11.3, "PBEsol": -10.4, "RPBE": -11.1}}, "activation energy at 400 °C, eV": {"r²SCAN": 1.17, "r²SCAN+rVV10": 1.17, "PBEsol": 0.97, "RPBE": 1.12}, "log₁₀ D₀ at 400 °C, with D₀ in m²/s": {"r²SCAN": -5.8, "r²SCAN+rVV10": -5.8, "PBEsol": -5.8, "RPBE": -5.8}}, "diffusivity in the slowest direction": {"direction, in r²SCAN at 400 °C": "along [0 0 1]", "log₁₀ D, with D in m²/s": {"100 °C": {"r²SCAN": -26.4, "r²SCAN+rVV10": -26.5, "PBEsol": -24.5, "RPBE": -25.8}, "400 °C": {"r²SCAN": -17.2, "r²SCAN+rVV10": -17.2, "PBEsol": -16.1, "RPBE": -16.8}, "800 °C": {"r²SCAN": -12.9, "r²SCAN+rVV10": -12.9, "PBEsol": -12.2, "RPBE": -12.7}}, "activation energy at 400 °C, eV": {"r²SCAN": 1.54, "r²SCAN+rVV10": 1.54, "PBEsol": 1.39, "RPBE": 1.49}, "log₁₀ D₀ at 400 °C, with D₀ in m²/s": {"r²SCAN": -5.7, "r²SCAN+rVV10": -5.7, "PBEsol": -5.7, "RPBE": -5.7}}, "log₁₀ of the permeability in the fastest direction, in atoms m⁻¹ s⁻¹": {"under S₂": {"100 °C": {"r²SCAN": 37.5, "r²SCAN+rVV10": 39.7, "PBEsol": 41.2, "RPBE": 30.5}, "400 °C": {"r²SCAN": 28.7, "r²SCAN+rVV10": 29.9, "PBEsol": 30.7, "RPBE": 24.8}, "800 °C": {"r²SCAN": 24.7, "r²SCAN+rVV10": 25.4, "PBEsol": 25.9, "RPBE": 22.2}}, "under H₂S and H₂": {"100 °C": {"r²SCAN": 29.6, "r²SCAN+rVV10": 31.8, "PBEsol": 31.3, "RPBE": 23.1}, "400 °C": {"r²SCAN": 25.3, "r²SCAN+rVV10": 26.6, "PBEsol": 26.3, "RPBE": 21.8}, "800 °C": {"r²SCAN": 23.5, "r²SCAN+rVV10": 24.3, "PBEsol": 24.1, "RPBE": 21.2}}}}, "the lowest form, in r²SCAN": {"form": "The guest lies 2.05 Å from the nearest site, which is one of Ti.", "guest's nearest atoms' distances, Å": {"Ti": [2.29, 2.29, 2.29, 2.29, 2.29, 2.29]}, "guest's Bader charge, e": -1.84, "guest's Bader volume, Å³": 18.7, "quanta of the guest's vibrations, meV": [47, 47, 52], "relaxation volume, Å³": 19.6, "strain energy of the fixed cell, eV": 0.08, "atoms around the guest (x y z from it, Å)": "Ti 0.00 1.83 -1.37; Ti -1.59 -0.92 -1.37; Ti 1.59 -0.92 -1.37; Ti -1.59 0.92 1.37; Ti 1.59 0.92 1.37; Ti 0.00 -1.83 1.37; Ti -2.95 1.70 -1.17; Ti 2.95 1.70 -1.17"}, "the highest saddle for travel within the (0 0 1) plane, in r²SCAN": {"on a hop in which": "the guest moves 1.68 Å", "form": "The guest lies 1.44 Å from the nearest site, which is one of Ti. Sites with no atom of their own within 0.7 Å: Ti (1.4 Å from the guest), Ti (1.4 Å from the guest). An atom of Ti (2.2 Å from the guest) lies off the sites, or shares one. An atom of Ti (2.2 Å from the guest) lies off the sites, or shares one.", "guest's nearest atoms' distances, Å": {"Ti": [2.24, 2.24, 2.43, 2.43, 2.43, 2.43]}, "guest's Bader charge, e": -1.86, "guest's Bader volume, Å³": 20.0, "quanta of the guest's vibrations across the path, meV": [41, 57], "relaxation volume, Å³": 17.5, "strain energy of the fixed cell, eV": 0.07, "atoms around the guest (x y z from it, Å)": "Ti -1.21 0.70 -1.75; Ti 1.21 -0.70 1.75; Ti 0.63 -2.10 -1.06; Ti 2.13 0.51 -1.06; Ti -0.63 2.10 1.06; Ti -2.13 -0.51 1.06; Ti 0.70 3.05 -1.23; Ti -2.29 -2.13 -1.23; Ti 2.29 2.13 1.23; Ti -0.70 -3.05 1.23"}, "the highest saddle for travel in all three dimensions, in r²SCAN": {"on a hop in which": "the guest moves 2.32 Å", "form": "The guest lies 1.47 Å from the nearest site, which is one of Ti. Sites with no atom of their own within 0.7 Å: Ti (1.5 Å from the guest), Ti (1.5 Å from the guest). An atom of Ti (2.2 Å from the guest) lies off the sites, or shares one. An atom of Ti (2.2 Å from the guest) lies off the sites, or shares one.", "guest's nearest atoms' distances, Å": {"Ti": [2.2, 2.2, 2.45, 2.46, 2.48, 2.48]}, "guest's Bader charge, e": -1.74, "guest's Bader volume, Å³": 19.6, "quanta of the guest's vibrations across the path, meV": [34, 60], "relaxation volume, Å³": 18.9, "strain energy of the fixed cell, eV": 0.08, "atoms around the guest (x y z from it, Å)": "Ti 1.21 1.84 0.00; Ti -0.99 -1.97 0.00; Ti 2.12 -1.22 0.00; Ti -2.13 1.23 0.00; Ti -0.75 0.43 2.32; Ti -0.75 0.43 -2.32; Ti 2.26 0.44 2.37; Ti 0.75 -2.17 2.37; Ti 2.26 0.44 -2.37; Ti 0.75 -2.17 -2.37"}, "path": {"about": "These hops can be repeated without end, with any steps between forms that differ by under 0.35 Å, which are taken to have no barrier and aren't listed. Energies here are r²SCAN's with the quicker settings, which can be 0.1 eV or more off, over form A, which is the lowest. A form with no energy wasn't fully relaxed in DFT, and its shape may be a learned potential's.", "forms": {"A": {"energy, eV": 0.0, "form": "The guest lies 2.05 Å from the nearest site, which is one of Ti.", "guest's nearest atoms' distances, Å": {"Ti": [2.29, 2.29, 2.29, 2.29, 2.29, 2.29]}}, "B": {"energy, eV": null, "form": "The guest lies 1.66 Å from the nearest site, which is one of Ti.", "guest's nearest atoms' distances, Å": {"Ti": [2.3, 2.3, 2.36, 2.36, 2.52, 2.52, 2.7, 2.7]}}}, "hops": [{"from": "A", "to": "B", "top, eV": null, "note": "No saddle was shown to join these forms. The path is a learned potential's or a straight one, which DFT checked only by single points."}, {"from": "B", "to": "B", "in which": "the guest moves 1.68 Å", "top, eV": 1.12}, {"from": "B", "to": "A", "top, eV": null, "note": "No saddle was shown to join these forms. The path is a learned potential's or a straight one, which DFT checked only by single points."}]}, "run_times": ["a perfect crystal, relaxed in r²SCAN in VASP, 3 runs (2 atoms): 49 to 251 s each on 32 vCPUs (AMD EPYC, Intel Xeon).", "a perfect crystal, relaxed in PBEsol in VASP, 2 runs (2 atoms): 106 to 151 s each on 32 vCPUs (AMD EPYC).", "a perfect crystal, relaxed in RPBE in VASP, 2 runs (2 atoms): 98 to 138 s each on 32 vCPUs (AMD EPYC, Intel Xeon).", "a perfect crystal, relaxed in r²SCAN+rVV10 in VASP, 2 runs (2 atoms): 206 to 262 s each on 32 vCPUs (AMD EPYC).", "a reference gas, relaxed in r²SCAN in VASP, with its vibrations, 3 runs (2 to 3 atoms): 197 to 384 s each on 16 vCPUs (AMD EPYC).", "a reference gas, relaxed in PBEsol in VASP, with its vibrations, 3 runs (2 to 3 atoms): 159 to 232 s each on 16 vCPUs (AMD EPYC).", "a reference gas, relaxed in RPBE in VASP, with its vibrations, 3 runs (2 to 3 atoms): 90 to 222 s each on 16 vCPUs (AMD EPYC, Intel Xeon).", "a reference gas, relaxed in r²SCAN+rVV10 in VASP, with its vibrations, 3 runs (2 to 3 atoms): 550 to 1,131 s each on 16 vCPUs (AMD EPYC, Intel Xeon).", "single points in r²SCAN and r²SCAN+rVV10 in VASP, with Bader charges by critic2, and r²SCAN's levels on the fine mesh, 4 runs (96 to 97 atoms): 3,553 to 7,246 s each on 32 vCPUs (AMD EPYC, Intel Xeon).", "a PBEsol single point in VASP, on the coarse mesh, 4 runs (96 to 97 atoms): 867 to 1,337 s each on 16 vCPUs (AMD EPYC).", "a RPBE single point in VASP, on the coarse mesh, 4 runs (96 to 97 atoms): 960 to 1,204 s each on 16 vCPUs (AMD EPYC, Intel Xeon).", "a search for forms and paths with the learned potential PET-OMat-S 1.0, which only proposes structures (97 atoms): 203 s on 8 vCPUs (Intel Xeon).", "a search for forms and paths with the learned potential PET-MAD-S 1.6, which only proposes structures (97 atoms): 749 s on 8 vCPUs (AMD EPYC).", "the choice of the next runs, with any further paths from the learned potential PET-OMat-S 1.0, 4 runs: 2 to 3 s each on 4 vCPUs (AMD EPYC).", "a r²SCAN single point in VASP, to screen a proposed structure, 8 runs (97 atoms): 784 to 1,844 s each on 16 vCPUs (AMD EPYC, Intel Xeon).", "a r²SCAN relaxation in VASP, with the guest's force constants (97 atoms): 4,140 s on 32 vCPUs (AMD EPYC).", "a r²SCAN search for a saddle in VASP, with the guest's force constants and a descent to its ends, 2 runs (97 atoms): 5,105 to 15,227 s each on 32 vCPUs (AMD EPYC).", "PBEsol single points in VASP, with and without spin, 2 runs (97 atoms): 1,980 to 1,993 s each on 16 vCPUs (AMD EPYC)."]}